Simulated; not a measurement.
{"series": "Selective deposition: each precursor on a layer of EtSH [ethanethiol] on bare W(110)", "what_changes": "the precursor", "about": "These values are gathered from the members' own records, and the series may have further members that aren't given here. A pair of members is compared in the methods that have both. The methods disagree on it if two put it in opposite orders, each by more than any stated margin, and it's otherwise too close to tell if one is within that margin. Signs are counted likewise. A percentage is null where the mean size is within the margin. Agreement between methods doesn't show that they're right.", "quantities": [{"quantity": "the whole precursor's adsorption energy on the full layer, in eV", "methods_and_checks": ["Plane-wave PAW DFT on slabs in the DFT code. Learned potentials proposed the structures, r²SCAN+rVV10 converged them, and any other method is a single point on those. Energies have no zero-point terms. Each member has the fastest of its searched reactions, by transition-state theory at 250 °C and 10 Pa, so the sort can change along the series. A product can fall back until its by-product leaves, or until a further step uses it up, which is assumed to take a second. An H atom that splits off an arriving molecule on a metal is assumed not to return. The layer is one packing in a small periodic cell, on an ideal slab, and a missing molecule repeats in every cell. A real layer has a range of gaps, and boundaries and dirt, and can spread aside to make room. A co-reactant can also change it, as by hydrolysing a silane's remaining ligands. So these numbers don't say whether a real film grows. No barrier in a layer has been checked against a measurement. Forty cases on layers were searched again, from another seed and with twice the effort. In r²SCAN+rVV10, 76 bound states moved by 0.06 eV on average (5% of the binding), and three were lower by 0.2 to 0.9 eV. 126 reactions' tops moved by 0.15 eV (13% of their mean distance from the gas's level): 12 were lower by 0.2 to 1.3 eV, and 14 higher by 0.2 to 1.0. So the fastest rate at 250 °C moved over a hundredfold on 17 of 75 faces. Both searches share their potentials and their rules for sites, and can miss the same path. These are calculated steps on ideal slabs, and no forecast of whether or where a film grows, even where the methods agree. A rule that we built on such steps called 22 of 50 published cases of selective deposition rightly (44%), where always saying “no selectivity” gets 25."], "members": [{"member": "Hf(NMe₂)₄ [tetrakis(dimethylamido)hafnium]", "r²SCAN+rVV10": -0.55, "rev-vdW-DF2": -0.43, "optB88-vdW": -0.71}, {"member": "HfCl₄ [hafnium tetrachloride]", "r²SCAN+rVV10": -0.3, "rev-vdW-DF2": -0.26, "optB88-vdW": -0.4}, {"member": "HfCp(NMe₂)₃ [(cyclopentadienyl)tris(dimethylamido)hafnium]", "r²SCAN+rVV10": -0.57, "rev-vdW-DF2": -0.47, "optB88-vdW": -0.74}, {"member": "Mo(CO)₆ [hexacarbonylmolybdenum]", "r²SCAN+rVV10": -0.36, "rev-vdW-DF2": -0.26, "optB88-vdW": -0.44}, {"member": "MoCl₅ [molybdenum pentachloride]", "note": "It's held by a transfer of charge, with no bond, and so this depends on its coverage.", "r²SCAN+rVV10": -2.01, "rev-vdW-DF2": -1.39, "optB88-vdW": -1.57}], "agreement": {"margin": 0.1, "all methods": {"on_each_member's_sign": {"agree": 5, "disagree": 0}, "on_each_pair's_order": {"agree": 8, "disagree": 0, "too_close_to_tell": 2}}, "rev-vdW-DF2 against r²SCAN+rVV10": {"on_each_member's_sign": {"agree": 5, "disagree": 0}, "on_each_pair's_order": {"agree": 8, "disagree": 0, "too_close_to_tell": 2}, "mean_difference": 0.196, "mean_absolute_difference_as_percent_of_the_mean_size": 25.9, "mean_absolute_difference_in_changes_between_members_as_percent_of_their_mean_size": 32.5}, "optB88-vdW against r²SCAN+rVV10": {"on_each_member's_sign": {"agree": 5, "disagree": 0}, "on_each_pair's_order": {"agree": 8, "disagree": 0, "too_close_to_tell": 2}, "mean_difference": -0.014, "mean_absolute_difference_as_percent_of_the_mean_size": 25.1, "mean_absolute_difference_in_changes_between_members_as_percent_of_their_mean_size": 35.8}}}, {"quantity": "the energy of the fastest reaction's top on the full layer, from the reactants, in eV"}, {"quantity": "the whole precursor's adsorption energy on the layer with one molecule missing, in eV", "methods_and_checks": ["Plane-wave PAW DFT on slabs in the DFT code. Learned potentials proposed the structures, r²SCAN+rVV10 converged them, and any other method is a single point on those. Energies have no zero-point terms. Each member has the fastest of its searched reactions, by transition-state theory at 250 °C and 10 Pa, so the sort can change along the series. A product can fall back until its by-product leaves, or until a further step uses it up, which is assumed to take a second. An H atom that splits off an arriving molecule on a metal is assumed not to return. The layer is one packing in a small periodic cell, on an ideal slab, and a missing molecule repeats in every cell. A real layer has a range of gaps, and boundaries and dirt, and can spread aside to make room. A co-reactant can also change it, as by hydrolysing a silane's remaining ligands. So these numbers don't say whether a real film grows. No barrier in a layer has been checked against a measurement. Forty cases on layers were searched again, from another seed and with twice the effort. In r²SCAN+rVV10, 76 bound states moved by 0.06 eV on average (5% of the binding), and three were lower by 0.2 to 0.9 eV. 126 reactions' tops moved by 0.15 eV (13% of their mean distance from the gas's level): 12 were lower by 0.2 to 1.3 eV, and 14 higher by 0.2 to 1.0. So the fastest rate at 250 °C moved over a hundredfold on 17 of 75 faces. Both searches share their potentials and their rules for sites, and can miss the same path. These are calculated steps on ideal slabs, and no forecast of whether or where a film grows, even where the methods agree. A rule that we built on such steps called 22 of 50 published cases of selective deposition rightly (44%), where always saying “no selectivity” gets 25."], "members": [{"member": "Hf(NMe₂)₄ [tetrakis(dimethylamido)hafnium]", "r²SCAN+rVV10": -0.69, "rev-vdW-DF2": -0.47, "optB88-vdW": -0.71}, {"member": "HfCl₄ [hafnium tetrachloride]", "note": "It binds more strongly beyond a barrier to its entry.", "r²SCAN+rVV10": -0.54, "rev-vdW-DF2": -0.34, "optB88-vdW": -0.49}, {"member": "HfCp(NMe₂)₃ [(cyclopentadienyl)tris(dimethylamido)hafnium]", "r²SCAN+rVV10": -0.61, "rev-vdW-DF2": -0.34, "optB88-vdW": -0.59}, {"member": "Mo(CO)₆ [hexacarbonylmolybdenum]", "r²SCAN+rVV10": -0.49, "rev-vdW-DF2": -0.22, "optB88-vdW": -0.41}, {"member": "MoCl₅ [molybdenum pentachloride]", "r²SCAN+rVV10": -4.37, "rev-vdW-DF2": -3.82, "optB88-vdW": -3.69}], "agreement": {"margin": 0.1, "all methods": {"on_each_member's_sign": {"agree": 5, "disagree": 0}, "on_each_pair's_order": {"agree": 7, "disagree": 0, "too_close_to_tell": 3}}, "rev-vdW-DF2 against r²SCAN+rVV10": {"on_each_member's_sign": {"agree": 5, "disagree": 0}, "on_each_pair's_order": {"agree": 7, "disagree": 0, "too_close_to_tell": 3}, "mean_difference": 0.302, "mean_absolute_difference_as_percent_of_the_mean_size": 22.5, "mean_absolute_difference_in_changes_between_members_as_percent_of_their_mean_size": 9.5}, "optB88-vdW against r²SCAN+rVV10": {"on_each_member's_sign": {"agree": 5, "disagree": 0}, "on_each_pair's_order": {"agree": 7, "disagree": 0, "too_close_to_tell": 3}, "mean_difference": 0.162, "mean_absolute_difference_as_percent_of_the_mean_size": 12.7, "mean_absolute_difference_in_changes_between_members_as_percent_of_their_mean_size": 18.5}}}, {"quantity": "the energy of the fastest reaction's top on the layer with one molecule missing, from the reactants, in eV"}]}